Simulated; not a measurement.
{"formula": "BaCaMgSb2", "space_group": "Cmc2_1", "property": "Seebeck coefficient against doping and temperature", "of": {"carriers": "holes"}, "method": {"name": "Boltzmann equation at a constant relaxation time, on r²SCAN's bands with spin–orbit coupling and without rVV10", "program": "The DFT code and BoltzTraP2 26.3.1", "known_error": "In our tests on 18 doped crystals with gaps under 1 eV in r²SCAN, it missed 76 measured coefficients by 24 μV/K in the median, and nine in ten by under 100. Our checks add no k-points between the lines that a note describes, so a value can occasionally be off by several times what they show, above all where many bands cross near an edge, as in a supercell."}, "notes": ["Each mass is that of one parabolic band with as many holes and the same conductivity or Seebeck coefficient. Those are of the holes alone, and count the undoped crystal's own among them.", "The values without an axis are for grains of all orientations side by side.", "While one sign of carrier conducts, the coefficient depends on how the relaxation time changes with energy, and not on its length. The second set of values has scattering in proportion to the density of states, which in doped crystals missed measurements by more, nearly always falling short, and sometimes had the wrong sign.", "Doping only moves the Fermi level in the static crystal's bands, which is crude at 10²¹ per cm³. Phonon drag and polarons are left out, and whether the crystal can be so doped or so heated isn't calculated.", "The remaining notes are on the crystal's structure and ground state.", "Without spin–orbit coupling, a narrow gap in r²SCAN+rVV10 of a compound of Sb, Te, Hg or Tl can be too wide as well as too narrow."], "caution": "Some of these results are doubtful; see the notes after them.", "values": {"net_doping_per_cm3": [1e+18, 1e+19, 1e+20, 1e+21], "seebeck_coefficient_microvolt_per_K": {"300 K": [363, 178, 58, 23], "600 K": [429, 271, 117, 45], "900 K": [61, 307, 169, 65]}, "seebeck_coefficient_with_scattering_by_density_of_states_microvolt_per_K": {"300 K": [312, 126, 14, 7], "600 K": [367, 202, 43, 8], "900 K": [47, 228, 80, 7]}, "seebeck_coefficient_by_axis_microvolt_per_K": {"a": {"300 K": [368, 183, 65, 29], "600 K": [358, 283, 134, 57], "900 K": [-221, 262, 194, 83]}, "b": {"300 K": [362, 176, 51, 32], "600 K": [429, 263, 104, 60], "900 K": [111, 302, 158, 83]}, "c": {"300 K": [362, 177, 57, 18], "600 K": [452, 269, 114, 34], "900 K": [312, 324, 162, 50]}}, "conductivity_over_relaxation_time_1e18_per_ohm_m_s": {"300 K": [0.085, 0.82, 6.1, 30], "600 K": [0.075, 0.69, 5.6, 29], "900 K": [0.22, 0.61, 4.9, 28]}, "conductivity_over_relaxation_time_by_axis_1e18_per_ohm_m_s": {"a": {"300 K": [0.046, 0.45, 3.7, 28], "600 K": [0.046, 0.4, 3.5, 27], "900 K": [0.27, 0.41, 3.3, 26]}, "b": {"300 K": [0.044, 0.43, 3.0, 13], "600 K": [0.038, 0.35, 2.6, 13], "900 K": [0.097, 0.29, 2.2, 12]}, "c": {"300 K": [0.16, 1.6, 12, 51], "600 K": [0.14, 1.3, 11, 49], "900 K": [0.29, 1.1, 9.1, 46]}}, "undoped_seebeck_coefficient_microvolt_per_K": {"300 K": -28, "600 K": -49, "900 K": -60}, "undoped_seebeck_coefficient_with_scattering_by_density_of_states_microvolt_per_K": {"300 K": 70, "600 K": -18, "900 K": -51}, "undoped_seebeck_coefficient_by_axis_microvolt_per_K": {"a": {"300 K": -643, "600 K": -393, "900 K": -304}, "b": {"300 K": 142, "600 K": 36, "900 K": -4}, "c": {"300 K": 605, "600 K": 341, "900 K": 245}}, "undoped_conductivity_over_relaxation_time_1e18_per_ohm_m_s": {"300 K": 7e-05, "600 K": 0.024, "900 K": 0.22}, "undoped_conductivity_over_relaxation_time_by_axis_1e18_per_ohm_m_s": {"a": {"300 K": 9.6e-05, "600 K": 0.034, "900 K": 0.32}, "b": {"300 K": 3.2e-05, "600 K": 0.011, "900 K": 0.093}, "c": {"300 K": 8.4e-05, "600 K": 0.028, "900 K": 0.24}}, "undoped_carriers_of_each_sign_per_cm3": {"300 K": 410000000000000.0, "600 K": 1.6e+17, "900 K": 1.6e+18}, "fermi_level_below_the_valence_band_top_eV": {"300 K": [-0.04, 0.03, 0.17, 0.48], "600 K": [-0.15, -0.02, 0.15, 0.48], "900 K": [-0.23, -0.1, 0.11, 0.46]}, "conductivity_mass_in_electron_masses": {"300 K": [0.33, 0.35, 0.46, 0.93], "600 K": [0.4, 0.41, 0.51, 0.96], "900 K": [0.48, 0.49, 0.58, 1.0]}, "seebeck_mass_in_electron_masses": {"300 K": [0.36, 0.37, 0.42, 0.77], "600 K": [0.4, 0.4, 0.47, 0.75], "900 K": [0.46, 0.46, 0.52, 0.74]}, "highest_power_factor_over_relaxation_time_1e10_W_per_m_K2_s": {"300 K": 2.7, "600 K": 7.9, "900 K": 15}, "doping_at_that_power_factor_per_cm3": {"300 K": 2e+19, "600 K": 4e+20, "900 K": 3e+20}, "seebeck_coefficient_at_that_power_factor_microvolt_per_K": {"300 K": 136, "600 K": 71, "900 K": 111}, "with_a_coefficient_of_at_least_100_microvolt_per_K": {"highest_power_factor_over_relaxation_time_1e10_W_per_m_K2_s": {"600 K": null}, "doping_at_that_power_factor_per_cm3": {"600 K": null}, "seebeck_coefficient_at_that_power_factor_microvolt_per_K": {"600 K": null}}, "gap_of_these_bands_eV": 0.5}, "structure": {"cell": {"a": 4.768, "b": 18.712, "c": 7.408}, "sites": [["Ba", "4a", 0, 0.1978, 0], ["Ca", "4a", 0, 0.0208, 0.2875], ["Mg", "4a", 0, 0.4068, 0.117], ["Sb", "4a", 0, 0.1643, 0.5167], ["Sb", "4a", 0, 0.4425, 0.5036]], "relaxed_in": "r²SCAN+rVV10", "starting_structure": "a guess, made by putting other elements into another crystal's structure, and relaxing or resizing it with learned potentials"}, "ground_state": {"method": "r²SCAN+rVV10", "program": "dft", "energy_above_hull_meV_per_atom": 0, "magnetic_order": "none"}, "notes_on_the_results": {"notes": ["The undoped crystal's own electrons and holes change the coefficient by 10 μV/K or more up to 10¹⁸ per cm³ at 600 K and up to 10¹⁹ at 900 K, and the second set's often at heavier doping and lower temperature too. Those values hang on the gap, and on giving electrons and holes the same relaxation time. r²SCAN usually makes a gap too narrow. HSE06 gives these bands a gap of 0.63 eV.", "The bands have a gap of 0.50 eV, against a gap of 0.60 eV without spin–orbit coupling.", "Within 0.3 eV of their top, the valence bands have maxima at Γ (one valley) and at Γ (one valley, 0.29 eV lower).", "The sums count the calculated bands' states within 1.2 eV of the band edges, with BoltzTraP2's limit on the Fermi function's argument (fd._FD_XMAX) set to 60. For the second set, our script finds the mean squared velocity at each energy in bins of 0.005 meV, on up to eight randomly shifted k-meshes.", "BoltzTraP2 interpolated the bands from 243 k-points that symmetry leaves distinct, and misses further points near the edges by about 1 meV. The crystal's lattice planes lie up to 9.4 Å apart, so each k-point near a band edge was put on a line of 16 across the zone, at right angles to those planes. As a check, the sums were repeated with lines of half as many, and with a Fourier series that is smoother from one line to the next, each time with other random shifts. That changes the given tables of Seebeck coefficients and conductivities by 1% or less, with a coefficient's size taken as at least 86 μV/K and at most 500. Any that it changes by over 5%, or doesn't give, is null, as is an axis's coefficient wherever its conductivity is. So is any mass or power factor that rests on one, or itself changes by over 10%, or whose best doping isn't settled.", "The undoped values hang on the gap, and the coefficient above all on the assumption that electrons and holes have the same relaxation time. At 300 K the two sets disagree even in its sign, so the bands alone don't settle it. At 300 K they hold only for a perfect crystal, since a real one's defects can outnumber so few carriers.", "The highest power factor is sought among the dopings of 10¹⁷ to 10²¹ per cm³ that give the coefficient the carriers' own sign, and leave the Fermi level within 0.5 eV of the gap. At 600 K its coefficient is under 100 μV/K in size, so the carriers' own conduction of heat would leave a poor thermoelectric."]}, "run_times": {"this_property": ["r²SCAN single point, 2 runs (10 atoms): 17 s (36 k-points) and 23 s (144 k-points) on 4 vCPUs (AMD EPYC).", "r²SCAN single point with band energies (10 atoms, 80 k-points, bands at 102 k-points): 20 s on 16 vCPUs (AMD EPYC).", "r²SCAN single point with band energies, 2 runs (10 atoms, 80 k-points): 24 s (bands at 7 k-points) and 28 s (bands at 18 k-points) on 4 vCPUs (AMD EPYC).", "r²SCAN+SOC single point with band energies, 3 runs (10 atoms, 60 k-points): from 35 s (bands at 34 k-points) to 64 s (bands at 74 k-points) on 16 vCPUs (AMD EPYC), summing to 2.3 min.", "r²SCAN+SOC single point with band energies (10 atoms, 60 k-points, bands at 119 k-points): 5.3 min on 16 vCPUs (Intel Xeon).", "BoltzTraP2, band interpolation and Boltzmann transport, 3 runs (10 atoms, 14 bands): from 11 s (243 irreducible k-points) to 13 s (181 irreducible k-points) on 4 vCPUs (AMD EPYC), summing to 35 s.", "BoltzTraP2, band interpolation and search for valleys (10 atoms, 14 bands, 130 irreducible k-points): 3 s on 4 vCPUs (Intel Xeon).", "Together these used 2.3 vCPU-hours."]}}